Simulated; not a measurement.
{"formula": "BaRuOF4", "space_group": "Pbcm", "property": "phonon spectrum", "method": {"name": "harmonic phonons by finite displacements in r²SCAN", "program": "The DFT code for the forces and phonopy 4.13 for the dynamical matrices, with our own scripts for the force constants, their interpolation and the sums", "known_error": "In our tests of r²SCAN on magnetic insulators, mostly with a U, the highest optical frequency at Γ, without any longitudinal shift, was typically 1% from the measured one and at worst 35% (17 crystals), and the entropy, which lacks the spins' part, up to 22% too low (4). Those tests had phonopy's usual interpolation, and not this one, which hasn't been tested against measurement. It's least sure for the softest sound waves, which it can make too stiff or too soft, and so for the displacements, above all in layers, chains or molecules."}, "notes": ["The force constants are from frozen waves at 8 distinct wavevectors, on a superlattice that is at least 10 Å across. One further wave was calculated apart, and the interpolation doesn't use it.", "Its magnetic state has less symmetry than its space group, as has any distortion that comes with it, which can split modes, and where it makes two kinds of one named point, the softer is listed.", "The LO–TO splitting is from Born charges and ε∞ found by perturbation theory with PBEsol+U, on the crystal as relaxed in PBEsol+U, with a U of 3.5 eV on Ru, so the longitudinal modes and the highest frequency are less sure than the rest.", "The optical frequencies at Γ are without the shift of the longitudinal modes.", "The sums over the modes are given whether or not the crystal survives to each temperature, and leave out anharmonicity, thermal expansion and the spins' part.", "An instability between the calculated wavevectors could be missed, as could a weak one to a uniform strain.", "The Debye temperature is that of a Debye spectrum with the same mean frequency, and can lie far from the usual one, which rests on the sound waves.", "Wavevectors q are in the reciprocal axes of the conventional cell.", "The remaining notes are on the crystal's structure and ground state.", "r²SCAN can choose the wrong magnetic order, or give one to a crystal that really has none."], "caution": "The crystal's structure or ground state is in some doubt; see the notes after the results.", "structure": {"cell": {"a": 5.092, "b": 13.908, "c": 5.58}, "sites": [["Ba", "4d", 0.2372, 0.0922, 0.25], ["Ru", "4d", 0.1803, 0.8244, 0.25], ["O", "4c", 0.9584, 0.25, 0], ["F", "4d", 0.1254, 0.413, 0.25], ["F", "4d", 0.4909, 0.2559, 0.25], ["F", "8e", 0.3161, 0.5804, 0.5079]], "relaxed_in": "r²SCAN", "starting_structure": "a guess, made by putting other elements into another crystal's structure, and relaxing or resizing it with learned potentials"}, "values": {"has_imaginary_modes": false, "highest_frequency_cm-1": 784, "optical_frequencies_at_gamma_cm-1": [38, 47, 61, 63, 71, 73, 78, 83, 86, 94, 95, 99, 103, 105, 106, 108, 112, 112, 115, 124, 127, 137, 138, 153, 156, 166, 172, 178, 183, 183, 187, 197, 208, 222, 223, 224, 230, 230, 230, 243, 250, 250, 252, 253, 257, 261, 270, 290, 298, 307, 316, 325, 325, 328, 328, 338, 339, 369, 371, 423, 433, 433, 442, 453, 463, 473, 474, 478, 512, 517, 518, 531, 539, 539, 565, 566, 566, 664, 665, 741, 742], "highest_longitudinal_frequency_at_gamma_cm-1": 784, "frequencies_at_zone_boundary_cm-1": {"q = (0, 1/2, 0)": [24, 24, 29, 29, 56, 56, 68, 68, 72, 72, 80, 80, 93, 93, 101, 101, 105, 105, 107, 107, 117, 117, 136, 136, 149, 149, 155, 155, 173, 173, 176, 176, 185, 185, 204, 204, 223, 223, 228, 228, 230, 230, 247, 247, 250, 250, 253, 253, 268, 268, 297, 297, 318, 318, 324, 324, 329, 329, 338, 338, 370, 370, 428, 428, 438, 438, 461, 461, 476, 476, 514, 514, 516, 516, 535, 535, 564, 564, 566, 566, 665, 665, 742, 742], "q = (1/2, 0, 0)": [48, 52, 59, 61, 69, 70, 73, 74, 75, 80, 81, 84, 85, 100, 106, 108, 109, 109, 111, 118, 121, 122, 123, 125, 131, 133, 146, 147, 149, 155, 167, 179, 181, 193, 193, 201, 221, 221, 231, 232, 233, 237, 240, 244, 245, 256, 258, 262, 270, 270, 285, 299, 308, 311, 322, 324, 326, 326, 352, 356, 371, 374, 424, 429, 441, 445, 451, 470, 471, 483, 494, 500, 500, 507, 533, 534, 544, 545, 611, 611, 663, 663, 741, 741], "q = (1/2, 1/2, 0)": [51, 51, 56, 56, 68, 68, 71, 71, 76, 76, 83, 83, 101, 101, 104, 104, 112, 112, 118, 118, 122, 122, 124, 124, 128, 128, 146, 146, 151, 151, 172, 172, 187, 187, 198, 198, 221, 221, 232, 232, 235, 235, 242, 242, 247, 247, 266, 266, 268, 268, 291, 291, 312, 312, 320, 320, 326, 326, 354, 354, 372, 372, 428, 428, 439, 439, 466, 466, 480, 480, 485, 485, 510, 510, 534, 534, 545, 545, 610, 610, 663, 663, 741, 741], "q = (1/2, 0, 1/2)": [54, 57, 58, 60, 71, 74, 84, 87, 88, 89, 92, 94, 101, 102, 111, 113, 113, 113, 120, 120, 124, 124, 133, 134, 143, 149, 153, 160, 165, 172, 180, 185, 186, 188, 192, 195, 204, 207, 216, 217, 230, 237, 240, 241, 252, 253, 254, 256, 275, 278, 278, 278, 290, 297, 301, 301, 351, 358, 358, 360, 393, 404, 412, 418, 435, 445, 453, 464, 468, 473, 477, 483, 485, 501, 507, 508, 558, 558, 577, 578, 701, 701, 719, 719], "q = (1/2, 1/2, 1/2)": [56, 56, 61, 61, 76, 76, 78, 78, 90, 90, 92, 92, 105, 105, 107, 107, 115, 115, 115, 115, 130, 130, 131, 131, 149, 149, 156, 156, 168, 168, 183, 183, 186, 186, 194, 194, 205, 205, 216, 216, 235, 235, 240, 240, 252, 252, 254, 254, 274, 274, 282, 282, 294, 294, 300, 300, 354, 354, 359, 359, 398, 398, 416, 416, 441, 441, 458, 458, 468, 468, 484, 484, 493, 493, 508, 508, 558, 558, 578, 578, 701, 701, 719, 719], "q = (0, 0, 1/2)": [61, 63, 68, 70, 70, 70, 75, 76, 87, 89, 89, 90, 98, 98, 102, 103, 107, 108, 120, 121, 129, 130, 140, 143, 153, 161, 164, 170, 180, 180, 180, 185, 192, 192, 194, 202, 212, 215, 215, 219, 228, 228, 229, 235, 247, 247, 251, 252, 265, 272, 277, 279, 286, 289, 292, 298, 352, 358, 359, 361, 384, 385, 412, 431, 436, 451, 452, 452, 468, 471, 478, 500, 501, 501, 534, 537, 553, 554, 561, 565, 701, 702, 720, 720], "q = (0, 1/2, 1/2)": [68, 68, 69, 69, 70, 70, 71, 71, 86, 86, 89, 89, 99, 99, 99, 99, 115, 115, 116, 116, 132, 132, 138, 138, 158, 158, 167, 167, 180, 180, 183, 183, 192, 192, 199, 199, 212, 212, 218, 218, 229, 229, 231, 231, 247, 247, 251, 251, 269, 269, 280, 280, 287, 287, 294, 294, 356, 356, 360, 360, 384, 384, 418, 418, 447, 447, 452, 452, 470, 470, 486, 486, 503, 503, 536, 536, 557, 557, 560, 560, 702, 702, 720, 720]}, "dispersion_cm-1": {"(ζ, 0, 0)": {"ζ = 0": [0, 0, 0, 38, 47, 61, 63, 71, 73, 78, 83, 86, 94, 99, 103, 105, 106, 108, 109, 112, 115, 124, 127, 128, 137, 138, 153, 166, 172, 175, 178, 183, 184, 192, 197, 208, 222, 224, 224, 230, 230, 230, 244, 250, 250, 253, 255, 257, 261, 270, 290, 298, 307, 316, 325, 325, 328, 328, 339, 339, 369, 371, 423, 433, 433, 442, 453, 463, 474, 475, 478, 512, 518, 531, 533, 539, 539, 565, 566, 621, 664, 665, 741, 742], "ζ = 1/4*": [34, 35, 49, 53, 55, 56, 68, 71, 77, 80, 81, 84, 95, 102, 105, 105, 108, 110, 112, 115, 117, 119, 125, 131, 132, 136, 153, 159, 162, 163, 167, 181, 182, 195, 197, 204, 223, 225, 226, 227, 229, 238, 243, 248, 250, 252, 256, 259, 263, 270, 287, 300, 308, 313, 323, 325, 325, 328, 346, 349, 369, 372, 424, 429, 440, 442, 451, 470, 470, 480, 481, 503, 517, 518, 533, 535, 540, 551, 591, 618, 663, 664, 740, 741], "ζ = 1/2": [48, 52, 59, 61, 69, 70, 73, 74, 75, 80, 81, 84, 85, 100, 106, 108, 109, 109, 111, 118, 121, 122, 123, 125, 131, 133, 146, 147, 149, 155, 167, 179, 181, 193, 193, 201, 221, 221, 231, 232, 233, 237, 240, 244, 245, 256, 258, 262, 270, 270, 285, 299, 308, 311, 322, 324, 326, 326, 352, 356, 371, 374, 424, 429, 441, 445, 451, 470, 471, 483, 494, 500, 500, 507, 533, 534, 544, 545, 611, 611, 663, 663, 741, 741]}, "(0, ζ, 0)": {"ζ = 0": [0, 0, 0, 38, 47, 61, 64, 71, 73, 78, 83, 86, 94, 95, 103, 104, 106, 106, 108, 112, 112, 115, 124, 137, 138, 153, 156, 159, 166, 172, 180, 183, 183, 187, 197, 208, 222, 223, 224, 230, 230, 230, 243, 250, 251, 252, 253, 257, 261, 270, 290, 307, 314, 316, 325, 325, 328, 328, 338, 339, 371, 371, 424, 433, 433, 442, 453, 473, 474, 474, 503, 512, 517, 518, 531, 539, 565, 566, 566, 573, 665, 671, 742, 742], "ζ = 1/4*": [13, 15, 29, 34, 41, 64, 66, 71, 71, 78, 82, 83, 87, 98, 100, 103, 105, 106, 107, 107, 115, 116, 135, 136, 137, 153, 156, 157, 168, 173, 178, 180, 183, 186, 200, 207, 222, 224, 225, 228, 230, 231, 244, 250, 250, 252, 253, 254, 264, 270, 292, 303, 317, 317, 324, 326, 327, 330, 338, 339, 371, 371, 425, 431, 434, 441, 455, 469, 474, 476, 508, 513, 516, 518, 532, 538, 564, 565, 566, 570, 665, 667, 742, 742], "ζ = 1/2": [24, 24, 29, 29, 56, 56, 68, 68, 72, 72, 80, 80, 93, 93, 101, 101, 105, 105, 107, 107, 117, 117, 136, 136, 149, 149, 155, 155, 173, 173, 176, 176, 185, 185, 204, 204, 223, 223, 228, 228, 230, 230, 247, 247, 250, 250, 253, 253, 268, 268, 297, 297, 318, 318, 324, 324, 329, 329, 338, 338, 370, 370, 428, 428, 438, 438, 461, 461, 476, 476, 514, 514, 516, 516, 535, 535, 564, 564, 566, 566, 665, 665, 742, 742]}, "(0, 0, ζ)": {"ζ = 0": [0, 0, 0, 38, 47, 61, 63, 73, 78, 82, 83, 86, 94, 95, 100, 103, 106, 108, 110, 112, 112, 115, 124, 127, 137, 146, 153, 156, 166, 172, 178, 183, 183, 187, 197, 213, 222, 223, 224, 230, 230, 230, 243, 250, 250, 252, 253, 259, 261, 270, 290, 298, 307, 316, 325, 325, 328, 328, 338, 339, 369, 371, 433, 433, 442, 447, 453, 466, 473, 474, 482, 512, 517, 518, 531, 539, 539, 565, 566, 566, 665, 672, 742, 784], "ζ = 1/4*": [37, 38, 50, 60, 62, 68, 74, 80, 81, 85, 87, 89, 95, 99, 101, 104, 104, 106, 110, 119, 126, 127, 130, 137, 138, 149, 157, 167, 169, 171, 176, 183, 186, 189, 212, 217, 217, 218, 220, 222, 223, 227, 237, 238, 245, 250, 252, 258, 265, 270, 287, 294, 298, 299, 300, 303, 342, 349, 353, 355, 376, 377, 422, 427, 440, 447, 457, 457, 475, 476, 491, 494, 509, 519, 528, 529, 543, 561, 561, 564, 682, 683, 740, 756], "ζ = 1/2": [61, 63, 68, 70, 70, 70, 75, 76, 87, 89, 89, 90, 98, 98, 102, 103, 107, 108, 120, 121, 129, 130, 140, 143, 153, 161, 164, 170, 180, 180, 180, 185, 192, 192, 194, 202, 212, 215, 215, 219, 228, 228, 229, 235, 247, 247, 251, 252, 265, 272, 277, 279, 286, 289, 292, 298, 352, 358, 359, 361, 384, 385, 412, 431, 436, 451, 452, 452, 468, 471, 478, 500, 501, 501, 534, 537, 553, 554, 561, 565, 701, 702, 720, 720]}}, "density_of_states": {"bin_width_cm-1": 40, "percent_of_modes": [1, 9, 14, 9, 8, 10, 9, 7, 5, 3, 3, 6, 6, 4, 2, 0, 1, 1, 2, 0]}, "mean_frequency_cm-1": 278, "mean_frequency_by_element_cm-1": {"Ba": 91, "Ru": 268, "O": 451, "F": 283}, "debye_temperature_of_the_mean_frequency_K": 533, "widest_gap_cm-1": 42, "branch_groups": [{"branches": 60, "range_cm-1": [0, 361], "kinetic_energy_percent": {"F": 57, "Ba": 20, "Ru": 14}}, {"branches": 2, "range_cm-1": [369, 404], "kinetic_energy_percent": {"O": 58, "F": 31, "Ru": 11}}, {"branches": 18, "range_cm-1": [411, 621], "kinetic_energy_percent": {"F": 71, "Ru": 17, "O": 12}}, {"branches": 2, "range_cm-1": [663, 702], "kinetic_energy_percent": {"O": 92}}, {"branches": 2, "range_cm-1": [719, 784], "kinetic_energy_percent": {"O": 91}}], "zero_point_energy_meV_per_atom": 51.6, "vibrational_free_energy_meV_per_atom": {"50 K": 51, "100 K": 48, "200 K": 35, "298 K": 12, "600 K": -95, "1000 K": -295}, "vibrational_entropy_J_per_K_mol_atoms": {"50 K": 2.6, "100 K": 8.0, "200 K": 18.0, "298 K": 25.8, "600 K": 41.5, "1000 K": 53.9}, "isochoric_heat_capacity_J_per_K_mol_atoms": {"50 K": 5.0, "100 K": 11.0, "200 K": 17.8, "298 K": 20.9, "600 K": 23.7, "1000 K": 24.5}, "isochoric_specific_heat_at_298_K_J_per_g_K": 0.442, "mean_on_site_force_constant_N_per_m": {"Ba": 80, "Ru": 619, "O": 230, "F": 114}, "rms_displacement_along_one_axis_at_298_K_Å": {"Ba": 0.099, "Ru": 0.077, "O": 0.098, "F": 0.12}, "rms_displacement_along_one_axis_at_0_K_Å": {"Ba": 0.039, "Ru": 0.033, "O": 0.058, "F": 0.066}, "rms_displacement_by_axis_at_298_K_Å": {"Ba": {"a": 0.105, "b": 0.094, "c": 0.098}, "Ru": {"a": 0.088, "b": 0.072, "c": 0.069}, "O": {"a": 0.104, "b": 0.104, "c": 0.086}, "F": {"a": 0.127, "b": 0.112, "c": 0.121}}}, "ground_state": {"method": "r²SCAN", "program": "dft", "energy_above_hull_meV_per_atom": 7, "magnetic_order": "antiferromagnetic"}, "notes_on_the_results": {"notes": ["For the interpolation, each force constant, apart from the dipoles' part, which is summed by Ewald's method, is shared among its pair's periodic images, with weights that fall as the seventh power of their distance, and the shares are then adjusted to meet Born and Huang's conditions of rotational invariance and zero stress. That leaves the modes at the superlattice's own wavevectors as they were calculated.", "Calculated apart, the lowest mode is 25 cm⁻¹ at q = (0, 1/6, 1/6), where the interpolation gives 26.", "The zone's boundary is listed only where a wave doubles the cell. The softest mode there has 41% of its kinetic energy on Ba, 31% on Ru and 23% on F, and moves the atoms mostly along a.", "The forces are those of its calculated antiferromagnetic order at 0 K.", "The dispersion's lines are in the reciprocal axes of the conventional cell, and run from Γ up to the wave that doubles the primitive cell. A point with * is interpolated, which is least sure for the lowest branches, and can make a real mode imaginary, or an imaginary one real. At ζ = 0 the longitudinal modes have their shift for that direction. The moments make some equivalent directions unlike. Each line is only one of those, and its indices don't say which.", "The remaining notes are on the crystal's structure and ground state.", "In its magnetic order, a distortion strains the crystal by up to 0.5% and shifts atoms by up to 0.02 Å, which is averaged out in the structure that is given.", "Without a U, the gap in r²SCAN of a compound with moments on an open d shell can be several times too narrow.", "The ground state leaves out spin–orbit coupling, which is strong on Ru, and can change or remove the moments, and with them the order and any gap."]}, "run_times": {"this_property": ["r²SCAN single point, 194 runs (spin-polarised): from 78 s (56 atoms, 64 k-points) to 12 min (112 atoms, 32 k-points) on 16 vCPUs, summing to 13 h.", "r²SCAN single point, 21 runs (336 atoms, 16 k-points, spin-polarised): 10 to 20 min each on 32 vCPUs, summing to 5.2 h.", "PBEsol+U single point, 3 runs (56 atoms, spin-polarised): from 20 s (12 k-points) to 51 s (60 k-points) on 16 vCPUs (AMD EPYC), summing to 92 s.", "PBEsol+U search for the lowest filling of the orbitals (56 atoms, 4 k-points, spin-polarised, light settings): 5.5 min on 16 vCPUs (AMD EPYC).", "PBEsol+U relaxation (56 atoms, 12 k-points, spin-polarised, 9 steps): 53 s on 16 vCPUs (AMD EPYC).", "PBEsol+U single point with band energies, 2 runs (56 atoms, 60 k-points, spin-polarised): 48 s (bands at 5 k-points) and 78 s (bands at 41 k-points) on 16 vCPUs (AMD EPYC).", "PBEsol+U DFPT permittivity and Born charges with their ground state (56 atoms, 36 k-points, 96-point k-mesh for the field's response in a reduced basis, spin-polarised): 40 min on 32 vCPUs (Intel Xeon).", "phonopy, phonon spectrum and thermal properties from given force constants (28 atoms): 9 s on 4 vCPUs (AMD EPYC).", "phonopy, phonon spectrum and thermal properties from given force constants (28 atoms): 1.7 min on 1 vCPU (Intel Xeon).", "phonopy, phonon density of states from given force constants (28 atoms): 27 s on 1 vCPU (Intel Xeon).", "phonopy, phonon dispersion from given force constants (28 atoms): 2 s on 1 vCPU (Intel Xeon).", "Together these used 398 vCPU-hours."]}}